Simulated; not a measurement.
{"formula": "Ca2GaTaO6", "space_group": "P2_1/c", "property": "band gap", "method": {"name": "HSE06, without phonons or spin–orbit coupling, but for the values that name the coupling", "program": "dft"}, "notes": ["HSE06's band edges were sought on its k-mesh, at points where the ground state's bands lie at or near their edges, and where its own levels pointed to a narrower gap. So a place that symmetry doesn't fix is usually taken from those bands, and is only rough.", "The change that spin–orbit coupling makes to the gap is from HSE06 made self-consistent with it.", "Coordinates of k are in the reciprocal axes of the conventional cell."], "structure": {"cell": {"a": 5.404, "b": 5.514, "c": 9.388, "beta": 124.96}, "sites": [["Ca", "4e", 0.2383, 0.045, 0.7486], ["Ga", "2a", 0, 0, 0], ["Ta", "2d", 0.5, 0, 0.5], ["O", "4e", 0.1639, 0.2073, 0.4573], ["O", "4e", 0.2494, 0.7086, 0.4555], ["O", "4e", 0.3332, 0.023, 0.2498]], "relaxed_in": "r²SCAN", "starting_structure": "a guess, made by putting other elements into a known structure and scaling its cell"}, "values": {"band_gap_eV": 6.07, "gap_type": "indirect", "valence_top_at": "near k = (0.3, 0.26, −0.37)", "conduction_bottom_at": "Γ", "least_direct_gap_eV": 6.19, "least_direct_gap_at": "zone-boundary point k = (0.5, 0.5, −0.5)", "band_gap_with_spin_orbit_eV": 6.02, "least_direct_gap_with_spin_orbit_eV": 6.11}, "ground_state": {"method": "r²SCAN", "program": "dft", "energy_above_hull_meV_per_atom": 0, "band_gap_eV": 4.95, "band_gap_with_spin_orbit_eV": 4.88, "magnetic_order": "none"}, "notes_on_the_results": {"on_the_method": {"known_error": "In our tests on 35 oxides of early transition metals to which it gave over 4 eV, HSE06's gap was always wider than the measured one, mostly an edge of absorption, by 1.0 eV on average."}}, "run_times": {"this_property": ["HSE06 single point with band energies, 2 runs (20 atoms): 21 s (18 k-points, bands at 2 k-points) and 25 s (24 k-points, bands at 6 k-points) on 16 vCPUs (AMD EPYC).", "HSE06+SOC single point with band energies (20 atoms, 18 k-points, bands at 2 k-points): 2.7 min on 16 vCPUs (AMD EPYC).", "Together these used 55 vCPU-minutes."]}}